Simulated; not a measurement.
{"reaction": "Cu(iPr-amd) + (CH3)3CNH2 → Cu((CH3)3CNH) + HiPr-amd", "what": "Protolysis in the gas: the (CH3)3CNH of (CH3)3CNH2 takes the place of iPr-amd on Cu, and that leaves with its H.", "abbreviations": {"HiPr-amd": "N,N'-diisopropylacetamidine, C8H18N2", "iPr-amd": "N,N'-diisopropylacetamidinate, C8H17N2"}, "about": "One reaction of two uncharged molecules in the gas. The first is a precursor for atomic layer or chemical vapour deposition, a fragment of one or the product of its earlier exchanges, and the other a co-reactant, etchant, by-product or radical that it may meet. Such reactions run where doses overlap, and are only analogues of those on a surface. The reaction was listed by rule, so the same pair may react faster in another way, and its molecules may never have been made. Each is taken as a monomer, though some, such as BH3 and many of Al's, dimerise. Formulas show which atoms are joined, and no multiple bonds.", "method": {"program": "PySCF 2.15.1, in Gaussian basis sets with density fitting. Elements beyond Kr have scalar-relativistic core potentials, and lighter ones no relativity.", "search": "The learned potential OrbMol-v2 searched each molecule's shapes, conformers and spins. It sought the path from random guesses with the bonds half made, and by drawing the free molecules together, and followed each saddle down on both sides. Isomers of one complex are taken to interconvert freely.", "structures": "The lowest few forms of each molecule and the lowest path's saddles were relaxed in ωB97X-D3(BJ), in def2-TZVP with def2-SVP on C and H. So were that path's intermediates, and the reactants' complex and the deepest one where the potential binds them by over 34 kJ/mol, in one whole spin. That functional also gave the harmonic vibrations (by finite differences), the dipoles, the Mayer bond orders and the Hirshfeld charges, whose free atoms are spherical, spin-restricted Hartree–Fock ones.", "energies": "Single points on those structures in def2-TZVPD, with no counterpoise correction. ωB97M-V is the main method, and each molecule has the spin that is lowest in it. Open shells are unrestricted, and so is a singlet saddle, pair's complex or molecule with a partly filled d shell, where ωB97X-D3(BJ) finds that lower. Those states were tested for stability only in that functional, from which the others start. The d⁰ molecules of Cr, Ru and Os were tested too, unless a doubt says otherwise, but are taken as open shells only where all four functionals prefer that by 8 kJ/mol or more, since exact exchange favours it. Other singlet molecules are restricted and untested. r²SCAN has no exact exchange, and usually puts barriers too low. Spin–orbit coupling is left out, but for the levels of free O, OH and halogen atoms, which are from separate first-order PBE0 runs in our DFT code.", "thermal_terms": "Ideal gases at 1 bar, of rigid rotors with unscaled harmonic vibrations, each in one conformer. The entropy of modes under about 100 cm⁻¹ is damped by Grimme's formula. All the methods share these terms.", "rates": "Transition-state theory from the free reactants over each saddle, with Eckart's tunnelling. That is in series with their meeting, as hard spheres 5 Å across, and with the products' parting, by detailed balance with such a meeting (or for a single product, with its falling apart at kT/h). They're forward rates, in the limit of high pressure, with any complex in a steady state. An error of 10 kJ/mol changes one eightfold at 300 °C. The shared entropies' error can be tenfold too, and isn't in the spread."}, "known_errors": ["Against measurements on small molecules, ωB97M-V missed three of our five marks. Its reaction enthalpies are off by 7 kJ/mol on average (8%) in 27 cases with no transition metal, which passed, and by 20 (24%) in 14 with one, which missed. Its 16 rates of abstraction are off threefold on average, which passed. Its 12 other rates are off twentyfold, and their changes between like cases by 106%, which missed. The worst are its only two of transition metals: Ti(NMe2)4 with NH3 is ten million times too slow, for no known reason, and Fe(CO)4 with H2, which changes spin, 20,000 times too fast. Its 20 activation energies are off by 7 kJ/mol (42%), which missed. In that order CCSD(T), which lacks that Ti case, is off by 6%, 16%, elevenfold, eightfold and 21%. Four more cases have no calculated rate. Nearly all the rates are of silanes and germanes, and none is of Mo, W, Ru, Rh or Ir, nor of an exchange between centres, a silylation, an addition to an oxo or a transfer of O.", "In 47 random cases with a rate, most of them small, a separate search from other random starts gave one over ten times higher in 1 (2%), by 300,000 times, and over ten times lower in 2.", "DFT refines only the potential's lowest saddle for a stage, unless that fails. "], "molecules": {"Cu(iPr-amd)": {"spin": "singlet", "reacting_bonds": ["Cu–N 2.02 Å, order 0.49; summed over that group's 2 donor atoms, 0.97"], "charges_e": ["Cu +0.36"], "dipole_D": 0.46, "symmetry_number": 2}, "(CH3)3CNH2": {"spin": "singlet", "reacting_bonds": ["H–N 1.02 Å, order 0.99"], "dipole_D": 1.29, "symmetry_number": 1}, "Cu((CH3)3CNH)": {"spin": "singlet", "reacting_bonds": ["Cu–N 1.83 Å, order 0.96"], "charges_e": ["Cu +0.35"], "dipole_D": 3.08, "symmetry_number": 1}, "HiPr-amd": {"spin": "singlet", "reacting_bonds": ["H–N 1.01 Å, order 0.98"], "dipole_D": 2.27, "symmetry_number": 1}}, "reaction_enthalpy_at_298_K_kJ_mol": {"ωB97M-V": 69.0, "PW6B95-D3(BJ)": 66.5, "PBE0-D3(BJ)": 65.0, "r²SCAN-D4": 58.8, "range": "10.2 kJ/mol, 16% of their mean size", "signs": "agree"}, "of_which_zero_point_kJ_mol": 0.2, "reaction_entropy_at_298_K_J_mol_K": 18.2, "ωB97M-V_reaction_free_energy_at_1_bar_kJ_mol": {"100 °C": 62.2, "200 °C": 60.4, "300 °C": 58.6, "400 °C": 56.8}, "paths": [{"whole_spin": "singlet", "tries": 112, "path": "The lowest found. A lower one may exist.", "stages": [{"saddle_between": "the reactants' complex and the products' complex, by descents on the potential, whose saddle is like this one", "imaginary_mode_cm-1": "1352i", "enthalpy_over_the_free_reactants_at_298_K_kJ_mol": {"ωB97M-V": -82.0, "PW6B95-D3(BJ)": -77.6, "PBE0-D3(BJ)": -95.5, "r²SCAN-D4": -110.4, "range": "32.8 kJ/mol, 36% of their mean size", "signs": "agree"}, "of_which_zero_point_kJ_mol": -4.7, "entropy_at_298_K_J_mol_K": -196.2, "parting": ["Cu–N 1.92 Å, order 0.57", "H–N 1.36 Å, order 0.52"], "forming": ["Cu–N 1.93 Å, order 0.62", "H–N 1.28 Å, order 0.49"], "charge_on_the_first_reactants_atoms_e": 0.11, "structure_Å": "Cu 0.00 0.00 0.00; C -1.69 0.63 -3.75; H -1.26 -0.19 -4.33; H -2.79 0.52 -3.75; H -1.45 1.57 -4.26; C -1.18 0.65 -2.32; N -0.55 -0.40 -1.80; C -0.23 -1.60 -2.56; H -1.04 -1.83 -3.28; C 1.08 -1.44 -3.32; H 1.03 -0.60 -4.04; H 1.35 -2.35 -3.87; H 1.89 -1.21 -2.61; C -0.16 -2.78 -1.58; H -1.11 -2.90 -1.04; H 0.07 -3.72 -2.11; H 0.64 -2.60 -0.84; N -1.39 1.74 -1.57; C -2.13 2.90 -2.06; H -2.83 2.60 -2.86; C -2.97 3.46 -0.91; H -3.56 4.33 -1.25; H -2.33 3.78 -0.07; H -3.67 2.69 -0.53; C -1.18 3.96 -2.62; H -1.74 4.83 -3.00; H -0.49 4.31 -1.84; H -0.58 3.56 -3.45; C 1.83 2.56 -0.04; H 1.33 2.87 -0.97; H 2.21 1.54 -0.19; H 2.69 3.23 0.13; C 0.85 2.60 1.14; C 0.37 4.04 1.37; H -0.37 4.07 2.19; H 1.21 4.70 1.65; H -0.10 4.44 0.46; C 1.56 2.09 2.41; H 0.87 2.08 3.26; H 2.43 2.72 2.67; H 1.91 1.06 2.25; N -0.29 1.72 0.81; H -0.88 1.85 -0.40; H -0.97 1.77 1.56"}], "lowest_complexes_found": [{"what": "the reactants' complex", "enthalpy_over_the_free_reactants_at_298_K_kJ_mol": {"ωB97M-V": -140.9, "PW6B95-D3(BJ)": -139.7, "PBE0-D3(BJ)": -145.4, "r²SCAN-D4": -162.2, "range": "22.5 kJ/mol, 15% of their mean size", "signs": "agree"}, "entropy_at_298_K_J_mol_K": -190.5, "parting": ["Cu–N 1.88 Å, order 0.73; summed over that group's 2 donor atoms, 0.78", "H–N 1.02 Å, order 0.95"], "forming": ["Cu–N 1.95 Å, order 0.53", "H–N 4.27 Å, order 0.00"], "charge_on_the_first_reactants_atoms_e": -0.18}]}], "rates": {"°C": [100, 200, 300, 400], "log10_rate_constant_cm3_per_molecule_and_s": {"ωB97M-V": [-18.3, -16.2, -14.8, -13.9], "PW6B95-D3(BJ)": [-17.9, -15.9, -14.6, -13.7], "PBE0-D3(BJ)": [-17.7, -15.8, -14.5, -13.6], "r²SCAN-D4": [-16.9, -15.1, -13.9, -13.1], "range": [1.4, 1.1, 0.9, 0.8]}, "ωB97M-V_log10_chance_per_collision": [-8.8, -6.7, -5.4, -4.5], "ωB97M-V_limited_at_300_°C_by": "the products' parting, so this is only a ceiling, and the need to line up can make the real rate far lower", "ωB97M-V_tunnelling_factor_at_the_highest_saddle": [1.0, 1.0, 1.0, 1.0]}, "doubts": ["Some of these results are doubtful; see the notes after them."], "notes_on_the_results": {"doubts": ["Its highest saddle lies below the free reactants in electronic energy, where transition-state theory overstates the rate. No barrier was sought on the way into the complex before it.", "At 100 °C and 1 bar a complex's free energy in ωB97M-V is 69 kJ/mol under both the free reactants' and the products'. So once collisions have cooled it the pair can be held there, and the products may come far more slowly than this rate, which counts only free reactants."]}, "run_times": ["search over shapes, conformers and spins, with the learned potential OrbMol-v2, 2 runs (28 atoms): 116 to 158 s each on 16 vCPUs (AMD EPYC).", "ωB97X-D3(BJ) relaxations and vibrations, and single points in four functionals, in PySCF (28 atoms): 2,602 s on 16 vCPUs (AMD EPYC).", "search over shapes, conformers and spins, with the learned potential OrbMol-v2, 2 runs (16 atoms): 31 to 38 s each on 4 vCPUs (AMD EPYC).", "ωB97X-D3(BJ) relaxations and vibrations, and single points in four functionals, in PySCF (16 atoms): 340 s on 4 vCPUs (AMD EPYC).", "ωB97X-D3(BJ) relaxations and vibrations, and single points in four functionals, in PySCF, 2 runs (16 to 28 atoms): 461 to 2,157 s each on 8 vCPUs (AMD EPYC).", "search for a reaction's path, with the learned potential OrbMol-v2 (44 atoms): 2,010 s on 16 vCPUs (Intel Xeon).", "ωB97X-D3(BJ) saddle search and vibrations, and single points in four functionals, in PySCF (44 atoms): 6,798 s on 32 vCPUs (AMD EPYC).", "ωB97X-D3(BJ) relaxation of a complex, its vibrations, and single points in four functionals, in PySCF (44 atoms): 7,165 s on 32 vCPUs (AMD EPYC)."]}